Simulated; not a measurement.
{"property": "local vibrational modes of a defect", "host": "silicon", "formula": "Si", "defect": "Al on a site of Si paired with an interstitial Cr", "symbol": "Al_Si–Cr_i", "charge": "+1", "space_group_of_the_host": "Fd-3m", "series": ["Local modes of Al on a site of Si paired with another defect, in silicon", "Local modes of Al_Si–Cr_i in silicon, by charge", "Local modes of Al_Si–Cr_i(+1) across hosts"], "method": "Every value is calculated by DFT, and not measured, in the plane-wave PAW program VASP 6.6.1, and is in the meta-GGA r²SCAN unless it's under another method's name. The cell has 216 sites, on the lattice of r²SCAN in our DFT code, with one mean-value k-point, a cutoff of 500 eV and the PAW files Al, Cr_pv and Si. Its charge has a uniform background, and its forces no correction for that. Each run began with a rough one in PBEsol, from neutral atoms, whose mismatch in charge can set off a BRMIX warning there. The form and spin that it starts from were the lowest at this charge in HSE06, in a search of many sites, shapes and spins in our DFT code, on an earlier build, in which this charge is stable for some Fermi levels. That leaves out states whose carrier spreads into the host's bands. Such a search misses a lower form in about 4% of cases. r²SCAN relaxed that start, and moved the light atom (Al#1) by ±0.02 Å along three axes. The other force constants began as the perfect supercell's in r²SCAN, with guessed springs for new bonds. Those that a local mode needs were then calculated, by further moves along it, until at least 95% of it lay along calculated moves. That analysis is by our own code. To compare methods, r²SCAN, the screened hybrid HSE06 and the GGAs PBEsol and RPBE were each set to relax the defect in a cell of 64 sites with one k-point, and to move one light atom there along its stiffest axis. All keep that one lattice. Each method's own would change its values. There is no dispersion term, spin–orbit coupling, temperature or zero-point expansion of the lattice.", "lab_check": "For modes of heavier atoms, r²SCAN passed a check against 45 measured lines in semiconductors, with none in an oxide. It found no mode for one. Its harmonic values of the rest were 2.0% off on average and 9% at worst, and its changes between defects in one host were 8% off, with the right sign in 269 of the 270 that were over 3%. HSE06 was about 2% off, and PBEsol and RPBE 3 to 4% too low. Over both H and heavier atoms, 45 isotope shifts were 4.6% off. Most of the measured lines were read in abstracts, reviews and tables, and no mode in a gap of the host's bands was among them.", "known_error": "In four defects in silicon, a 2×2×2 k-mesh changed the local modes in this cell by at most 1.3%. But it changed the two of H beside Pt by 6% and 25%, and H beside Ag didn't converge on it, so a defect with a deep level and a soft bond can be much further off. Harder PAW files at 950 eV changed 115 defects' modes by 0.5% on average and 7% at most. Moving every atom changed three defects' by at most 0.2%. A mode near a band's edge can count as local in one cell and not in another, and one can be missed if it's weakly localised, above all in a gap, or if it lies mostly on a displaced neighbour. Under 1,000 cm⁻¹ HSE06's values, which come from its forces, are now and then rough. ", "definitions": "A local mode here lies outside the perfect crystal's phonon bands (over 1% above their top, or in a gap and 2.5% clear of them), and has at least 30% of its kinetic energy on the light atoms and their neighbours. The defect's other atoms may have modes of their own, which are given apart, and only where they were calculated and lie over 2% above the bands. The point group is that of the atoms within about 3 Å of the defect, to 0.05 Å. Modes that it makes degenerate are given as one, at their mean, since the cell's shape and its k-points can split them, and can lower the point group too. Wavenumbers are harmonic unless they're called anharmonic, and are for each element's commonest isotope. Whether a mode shows in infrared absorption or Raman scattering isn't calculated. A light atom's force constants and own wavenumbers are with every other atom held, along its three principal axes, and aren't lines of a spectrum. Its quartiles are those of the wavenumbers among which its kinetic energy along that axis is shared once all atoms move. Inside the host's bands these are rough, since they rest mostly on the perfect crystal's force constants, and are no sharp lines. A small v is a vacancy.", "notes": ["In r²SCAN an empty level lies only 0.24 eV above a filled one of the same spin, which can soften its modes too much."], "structure_in_r²SCAN": {"shape": "One Al lies on a 4-fold site of Si, with 4 Si at 2.36 to 2.53 Å and 1 Cr at 2.48 Å. One Cr lies between the sites, with 1 Al at 2.48 Å and 9 Si at 2.51 to 2.81 Å. Those two atoms are 2.48 Å apart.", "point_group": "Cs, but within 0.15 Å of C3v", "atoms_Å": {"Al#1": "0.000 0.000 0.000", "Si#2": "1.384 1.381 1.316", "Si#3": "-1.505 -1.507 1.248", "Cr#4": "-1.400 -1.403 -1.484", "Si#5": "-1.508 1.256 -1.593", "Si#6": "1.257 -1.513 -1.594"}, "largest_force_left_eV/Å": 0.009}, "electrons_in_r²SCAN": {"net_spin_μB": 4, "moments_in_the_atoms'_spheres_μB": {"Cr#4": 3.36}, "least_gap_within_one_spin_at_the_k_point_eV": 0.24, "energies_of_other_net_spins_above_it_unrelaxed_with_64_sites_and_one_k_point_eV": {"2 μB": 0.54, "6 μB": 0.66}}, "top_of_the_host's_phonon_bands_in_r²SCAN": "519 cm⁻¹, from the force constants of a perfect cell of 216 sites.", "local_modes": "In r²SCAN none was found about Al#1, whose motion is shared among the host's own modes, or only weakly localised.", "light_atoms_in_r²SCAN": [{"atom": "Al#1", "neighbours_Å": {"Si#2": 2.357, "Si#3": 2.468, "Cr#4": 2.477, "Si#5": 2.528, "Si#6": 2.532}, "principal_axes": [{"axis": "-0.60 -0.59 -0.54", "force_constant_eV/Å²": 19.1, "own_wavenumber_cm⁻¹": 438, "quartiles_cm⁻¹": [240, 520, 520]}, {"axis": "-0.38 -0.38 0.84", "force_constant_eV/Å²": 7.18, "own_wavenumber_cm⁻¹": 269, "quartiles_cm⁻¹": [150, 220, 340]}, {"axis": "-0.71 0.71 0.00", "force_constant_eV/Å²": 4.83, "own_wavenumber_cm⁻¹": 221, "quartiles_cm⁻¹": [140, 180, 260]}]}], "own_wavenumber_of_Al#1_along_its_stiffest_axis": {"by_method_with_64_sites_and_one_k_point_cm⁻¹": {"r²SCAN": 445, "HSE06": 449, "PBEsol": 425, "RPBE": 436}, "methods'_range_as_%_of_their_mean": 5.4}, "bonds_by_method_with_64_sites_and_one_k_point_Å": {"Al#1–Si#2": {"r²SCAN": 2.349, "HSE06": 2.346, "PBEsol": 2.361, "RPBE": 2.354}}, "host_crystal": {"primitive_cell_Å": ["0.0000 2.7221 -2.7221", "-2.7221 -2.7221 0.0000", "0.0000 2.7221 2.7221"], "supercell_matrices": {"216 sites": [[-3, -6, -3], [-3, 0, 3], [-3, 0, -3]], "64 sites": [[-2, -4, -2], [-2, 0, 2], [-2, 0, -2]]}}, "run_times": ["r²SCAN relaxation, force constants and local modes, in VASP, in the main cell (217 atoms): 15,577 s on 32 vCPUs (AMD EPYC).", "r²SCAN relaxation and displacements, in VASP, in the small cell (65 atoms): 575 s on 16 vCPUs (AMD EPYC).", "HSE06 relaxation and displacements, in VASP, in the small cell (65 atoms): 1,493 s on 32 vCPUs (AMD EPYC).", "PBEsol relaxation and displacements, in VASP, in the small cell (65 atoms): 242 s on 16 vCPUs (AMD EPYC).", "RPBE relaxation and displacements, in VASP, in the small cell (65 atoms): 278 s on 16 vCPUs (AMD EPYC).", "r²SCAN single point at another spin, in VASP, in the small cell, 2 runs (65 atoms): 91 to 104 s each on 16 vCPUs (AMD EPYC, Intel Xeon)."]}